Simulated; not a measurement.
{"film": "amorphous InGaZnO₄ of low density (5.24 g/cm³)", "defect": "one H in an oxygen vacancy", "series": "Single H atoms in oxygen vacancies in amorphous InGaZnO₄ of low density (5.24 g/cm³), from site to site", "method": "Plane-wave PAW DFT in our DFT code, at the one k-point (¼, ¼, ¼) and at the film's own fixed lattice. r²SCAN found the structures, with the middle of a smooth cutoff at 330 eV in the searches and then at 540 eV. HSE06, DD-PBE0 and HISS are single points at those structures, at 510 eV. DD-PBE0 has 1/ε∞ = 0.307 of exact exchange, by the film's calculated ε∞, and HISS is a double range-separated hybrid. An even number of electrons was relaxed without spin, and then tested for a lower magnetic state in r²SCAN, but in the hybrids only at saddles with a narrow gap. \"HSE06, relaxed\" is no single point, but has each structure converged again in HSE06. At each charge DFT relaxed starting structures about the site, and for a full shell that stayed there a learned potential proposed more. The lowest form at the site was taken, which needn't be the lowest in the cell. Where hops were searched, it then settled, step by step, into any lower minimum that it reaches with its electrons kept, either over less than 0.2 eV or, if that minimum is no hop away, by a way no higher than its lowest hop. Values are for the settled form unless they say otherwise. Only forms with the H on metal were searched, and a hydroxyl beside trapped electrons may lie lower. Further electrons count as the defect's if a metal within 4.2 Å of the H has a good share of them, so their trap may be a new bond beside it. Some starts at −1 moved metals or an O by 1 to 3 Å to make room for one, and how fast such a form arises is unknown. The learned potential followed up only the first round of those starts, and only where that gave a new or lower form. A hop moves an O or H by over 1.5 Å to another site, or changes what an H is bonded to. It keeps any trapped electrons at every minimum and saddle on its way, and in r²SCAN has a barrier back of at least 0.15 eV. Its barrier is r²SCAN's highest saddle over the start, with no zero-point energy or correction for images. Where it has several, those within 0.1 eV of that one were tested too, and some lower ones, as where its prefactor is large. Its rate adds the waiting time over any of them that lengthens the wait by a quarter or more in some method. An untested one may still be the slowest. A rate is along that one way, and counts no time in any minimum but the start. A hop's end may fall further. A single hop may be undone, so these aren't the activation energies of diffusion. Climbing-image nudged elastic bands (NEBs) ran towards the likeliest neighbouring minima. A saddle was sought at each hump, and any that converged was relaxed down both sides, until saddles, or NEBs with no hump, joined the two ends, or a few rounds had run. The lowest hops found are given, with each sort of end in turn. Rates are from harmonic transition-state theory with quantum modes and no thermal expansion, times Skodje and Truhlar's tunnelling factor for a parabolic barrier. A prefactor is one saddle's rate divided by exp(−barrier/kT), so it includes the zero-point energy, which the barrier leaves out. Every method's rate has r²SCAN's prefactor, in which any other mode within 15 cm⁻¹ of zero counts as 15. The modes are the whole cell's, at the lower cutoff. Structures and charges are r²SCAN's. In, Ga and Zn count as bonded to O within 2.65, 2.35 and 2.5 Å, and to H within 2.45, 2.2 and 2.25. A bond to O is broken or made if it passes that by 0.15 Å on both sides. Coordinates are in Å from the O, the vacant site, the H or the middle of two H.", "film's_making": "The film is modelled by 8 cubic, periodic and stoichiometric cells of 168 atoms, with no surface and no hydrogen of their own. A learned potential cooled each from a melt, at 10 K/ps from 1,900 to 700 K, in a swollen box that it then released, which left it less dense, with wider voids. r²SCAN relaxed the cells to zero pressure, though a cube keeps a shear stress of about 1 GPa, and aged them: it put a vacancy (neutral, and +2) or a proton at each O, or a hydride beside each metal atom, relaxed, undid that and relaxed again, and kept any form that was over 0.04 eV lower with no O–O or metal–metal bond. A wider search can still find lower ones. A sputtered or ALD film isn't made so, and its structure may differ.", "known_errors": "At 34 sites r²SCAN's search was repeated with twice the effort and another seed. Of their 50 lowest barriers, 37 stayed within 0.05 eV. The rest moved by a median of 24%, and three several-fold, mostly as the defect began in another form. At the full cutoff and with opposite finite differences, 12 hops' r²SCAN prefactors moved by 0.08 of a decade (root mean square; 20%), but the harmonic approximation itself wasn't tested. Converged again in cells eight times as large, in r²SCAN at the lower cutoff, 61 barriers moved by 0.10 eV (root mean square; 12% of their mean), and most where the defect rearranges the film widely. Nine more had saddles whose filled level lay over r²SCAN's conduction edge or within 0.3 eV of it, and at least four of those ionised. Even with their electrons kept at the defect, the nine fell by 25% on average (17% in HSE06 at those structures), and two by over 75%. At the same structures, 31 r²SCAN barriers differed in VASP by 0.05 eV (root mean square; 6%). Against the RPA at the same structures, 36 barriers of defects with H were on average 12% lower in r²SCAN, and 7 to 8% in HSE06 and DD-PBE0, while HISS's scattered by 12%. For 24 of bare vacancies, the root mean square difference was 5% in HSE06 and DD-PBE0, 10% in r²SCAN and 14% in HISS.", "lab_check": "We found no measured barrier or rate that is known to be this defect's, so these values are unchecked. Models of films' anneals and transistors' drift that were built on like calculations have missed their tests against measurements.", "cell": {"atoms": "In24 Ga24 Zn24 O96", "side_Å": 13.19, "film's_density_g/cm³": 5.24}, "site": "cell 5, site 151 (Ga2Zn), an O that was chosen at random, apart from its cell's others", "charges": [{"charge": "+1", "start": {"vacant_O_site_in_the_perfect_film": {"its_metals_(and_how_many_O_each_has)": "Ga at 1.84 Å (4 O), Ga at 1.84 Å (5 O), Zn at 2.04 Å (4 O)", "Bader_charge_e": -1.31, "electron's_potential_energy_over_the_mean_at_O_eV": -0.25}, "hydrogen_is": "H on metal", "hydrogen": [{"nearest_O_Å": 2.608, "its_metals": "Ga at 1.58 Å (3 O)", "Bader_charge_e": -0.42}]}, "search": "36 relaxations at neighbouring places, 27 NEBs and 33 saddles", "hops": [{"hop": "from H on metal to a hydroxyl", "saddles_on_the_way": 2, "H_moves_Å": [2.36], "film's_change": {"furthest_move": "Ga by 1.01 Å", "move_over_0.5_Å": "2 Ga and 1 O", "bonds_broken": "1 In–O and 2 Ga–O", "bonds_made": "1 In–O and 1 Ga–O"}, "saddle": {"its_unstable_mode_moves_most": "H", "hydrogen": [{"nearest_O_Å": 1.448, "next_O_Å": 2.61, "between_those_O_Å": 2.88, "nearest_O's_metals": "Zn at 1.92 Å (4 O), In at 2.11 Å (5 O), In at 2.25 Å (5 O)", "its_metals": "Ga at 1.69 Å (3 O)", "Bader_charge_e": 0.05}], "atoms_within_3.5_Å_of_the_moving_H_xyz": "H 0.00 0.00 0.00; O -0.63 0.02 1.30; Ga 1.55 -0.52 -0.45; O 1.72 -1.63 1.09; In -0.18 -2.12 1.84; In -2.69 -0.23 0.90; Zn 0.03 1.33 2.54; O 2.73 0.89 0.33; O -2.03 -2.25 0.76; O 0.14 3.12 0.27; Ga -1.19 0.41 -3.00; O -1.74 1.93 -2.16", "imaginary_wavenumber_cm⁻¹": 1169}, "end": {"hydrogen_is": "a hydroxyl", "hydrogen": [{"nearest_O_Å": 0.986, "next_O_Å": 2.02, "between_those_O_Å": 2.87, "nearest_O's_metals": "Zn at 1.97 Å (4 O), In at 2.18 Å (5 O), In at 2.47 Å (5 O)", "Bader_charge_e": 0.6}], "trapped_electrons": "weren't traced to particular atoms"}, "end_over_the_start_eV": {"r²SCAN": 0.18, "HSE06": 0.13, "DD-PBE0": 0.21, "HISS": 0.36, "HSE06, relaxed": 0.12}, "barrier_eV": {"r²SCAN": 1.18, "HSE06": 1.25, "DD-PBE0": 1.3, "HISS": 1.42, "HSE06, relaxed": 1.24}, "barrier's_range_across_methods": {"eV": 0.24, "percent_of_their_mean": 19}, "zero-point_change_eV": -0.05, "rates": {"100 °C": {"prefactor_THz": 63.0, "log10_of_the_rate_per_second": {"r²SCAN": -2.2, "HSE06": -3.0, "DD-PBE0": -3.8, "HISS": -5.4, "HSE06, relaxed": -3.0}, "range_in_decades": 3.2, "H's_rate_over_D's": 3.0}, "250 °C": {"prefactor_THz": 28.0, "log10_of_the_rate_per_second": {"r²SCAN": 2.0, "HSE06": 1.4, "DD-PBE0": 0.9, "HISS": -0.2, "HSE06, relaxed": 1.5}, "range_in_decades": 2.3, "H's_rate_over_D's": 2.0}, "400 °C": {"prefactor_THz": 20.0, "log10_of_the_rate_per_second": {"r²SCAN": 4.4, "HSE06": 4.0, "DD-PBE0": 3.5, "HISS": 2.7, "HSE06, relaxed": 4.0}, "range_in_decades": 1.8, "H's_rate_over_D's": 1.7}}}, {"hop": "from H on metal to a hydroxyl", "saddles_on_the_way": 1, "H_moves_Å": [2.45], "film's_change": {"furthest_move": "Zn by 1.37 Å", "move_over_0.5_Å": "1 Zn, 2 O and 1 Ga", "bonds_broken": "1 Ga–O", "bonds_made": "1 In–O and 1 Zn–O"}, "saddle": {"its_unstable_mode_moves_most": "H", "hydrogen": [{"nearest_O_Å": 1.309, "next_O_Å": 2.96, "between_those_O_Å": 4.0, "nearest_O's_metals": "Ga at 1.87 Å (4 O), Zn at 1.95 Å (3 O)", "its_metals": "Ga at 1.74 Å (3 O)", "Bader_charge_e": 0.11}], "atoms_within_3.5_Å_of_the_moving_H_xyz": "H 0.00 0.00 0.00; O -0.16 0.45 -1.22; Ga 0.30 -0.52 1.64; Ga -1.94 -0.11 -1.32; Zn 1.43 -0.44 -1.92; O 1.95 0.51 2.17; In -1.01 2.85 -0.14; O -2.50 1.58 -0.88; O -0.54 2.42 1.91; O 2.88 0.52 -1.32; O -1.15 -0.47 3.03; O 2.70 -1.96 0.28; O 1.04 -2.18 -2.42; O 1.00 -2.00 2.61; O 0.93 3.34 -0.23; In 3.42 0.19 0.65", "imaginary_wavenumber_cm⁻¹": 1040}, "end": {"hydrogen_is": "a hydroxyl", "hydrogen": [{"nearest_O_Å": 0.964, "next_O_Å": 2.29, "between_those_O_Å": 3.03, "nearest_O's_metals": "Zn at 1.98 Å (4 O), Zn at 2.20 Å (4 O), In at 2.33 Å (6 O)", "Bader_charge_e": 0.55}], "trapped_electrons": {"in_a_bond_whose_level_is_mixed_with_r²SCAN's_highest_valence_state,_or_lies_under_it": "Ga with 3 O (and gains 0.60 e), Ga with 3 O (and gains 0.67 e)", "closest_of_those_metals": "Ga–Ga at 2.65 Å, against 3.36 in the perfect film"}}, "end_over_the_start_eV": {"r²SCAN": -0.39, "HSE06": -0.39, "DD-PBE0": -0.3, "HISS": -0.14, "HSE06, relaxed": -0.4}, "barrier_eV": {"r²SCAN": 1.31, "HSE06": 1.36, "DD-PBE0": 1.44, "HISS": 1.59, "HSE06, relaxed": 1.36}, "barrier's_range_across_methods": {"eV": 0.28, "percent_of_their_mean": 20}, "zero-point_change_eV": -0.08, "rates": {"100 °C": {"prefactor_THz": 290.0, "log10_of_the_rate_per_second": {"r²SCAN": -3.3, "HSE06": -3.9, "DD-PBE0": -4.9, "HISS": -7.0, "HSE06, relaxed": -3.9}, "range_in_decades": 3.8, "H's_rate_over_D's": 2.8}, "250 °C": {"prefactor_THz": 130.0, "log10_of_the_rate_per_second": {"r²SCAN": 1.5, "HSE06": 1.0, "DD-PBE0": 0.3, "HISS": -1.2, "HSE06, relaxed": 1.0}, "range_in_decades": 2.7, "H's_rate_over_D's": 2.0}, "400 °C": {"prefactor_THz": 88.0, "log10_of_the_rate_per_second": {"r²SCAN": 4.1, "HSE06": 3.8, "DD-PBE0": 3.2, "HISS": 2.0, "HSE06, relaxed": 3.7}, "range_in_decades": 2.1, "H's_rate_over_D's": 1.7}}}, {"hop": "H moves among the metals", "saddles_on_the_way": 4, "H_moves_Å": [3.25], "film's_change": {"furthest_move": "Ga by 1.08 Å", "move_over_0.5_Å": "1 Ga and 2 O", "bonds_broken": "1 In–O", "bonds_made": "2 Ga–O and 1 Zn–O"}, "saddle": {"its_unstable_mode_moves_most": "H", "hydrogen": [{"nearest_O_Å": 2.496, "its_metals": "In at 1.88 Å (4 O)", "Bader_charge_e": -0.42}], "atoms_within_3.5_Å_of_the_moving_H_xyz": "H 0.00 0.00 0.00; In 1.49 -0.86 -0.75; Zn 0.50 1.79 -1.34; O 0.60 0.22 -2.41; O 2.47 0.38 0.80; O -1.51 -1.85 1.28; Ga -1.11 -0.31 -2.80; O 0.69 -2.85 -0.98; O 0.43 0.52 3.18; O -1.02 3.01 -1.13; In -1.28 -3.10 -0.41; In 2.16 -0.77 2.49; O -2.00 -1.80 -2.06; Ga -2.65 2.07 -0.79; O 1.98 2.76 -0.77; O -2.49 0.90 -2.27", "imaginary_wavenumber_cm⁻¹": 162}, "end": {"hydrogen_is": "H on metal", "hydrogen": [{"nearest_O_Å": 2.371, "its_metals": "In at 1.81 Å (4 O), In at 1.99 Å (5 O)", "Bader_charge_e": -0.39}]}, "end_over_the_start_eV": {"r²SCAN": 1.88, "HSE06": 1.78, "DD-PBE0": 1.75, "HISS": 1.79, "HSE06, relaxed": 1.78}, "barrier_eV": {"r²SCAN": 2.13, "HSE06": 2.05, "DD-PBE0": 2.03, "HISS": 2.11, "HSE06, relaxed": 2.05}, "barrier's_range_across_methods": {"eV": 0.1, "percent_of_their_mean": 5}, "zero-point_change_eV": -0.01, "rates": {"100 °C": {"prefactor_THz": 1.2, "log10_of_the_rate_per_second": {"r²SCAN": -16.7, "HSE06": -15.6, "DD-PBE0": -15.3, "HISS": -16.5, "HSE06, relaxed": -15.6}, "range_in_decades": 1.3, "H's_rate_over_D's": 1.5}, "250 °C": {"prefactor_THz": 1.0, "log10_of_the_rate_per_second": {"r²SCAN": -8.5, "HSE06": -7.7, "DD-PBE0": -7.5, "HISS": -8.3, "HSE06, relaxed": -7.7}, "range_in_decades": 0.9, "H's_rate_over_D's": 1.3}, "400 °C": {"prefactor_THz": 0.95, "log10_of_the_rate_per_second": {"r²SCAN": -4.0, "HSE06": -3.4, "DD-PBE0": -3.2, "HISS": -3.8, "HSE06, relaxed": -3.4}, "range_in_decades": 0.7, "H's_rate_over_D's": 1.2}}}]}], "note_on_the_runs": "A run of rough relaxations has up to four, with the time of all and the steps of the longest.", "run_times": ["rough r²SCAN relaxations of a search, in our DFT code, 9 runs (168 atoms): 336 to 673 s each on 8 vCPUs (AMD EPYC).", "rough r²SCAN bands, with their saddles and descents, in our DFT code, 27 runs (168 atoms): 131 to 2,541 s each on 8 vCPUs (AMD EPYC).", "r²SCAN saddle search and single point, in our DFT code, 3 runs (168 atoms): 300 to 306 s each on 8 vCPUs (AMD EPYC).", "single points in HSE06, DD-PBE0, HISS, with the search for lower states, in our DFT code, 6 runs (168 atoms): 39 to 56 s each on one H200.", "HSE06 saddle search and single point, in our DFT code, 3 runs (168 atoms): 36 to 40 s each on one H200.", "r²SCAN relaxation and single point, in our DFT code, 3 runs (168 atoms): 241 to 289 s each on 8 vCPUs (AMD EPYC).", "HSE06 relaxation and single point, in our DFT code, 3 runs (168 atoms): 23 to 27 s each on one H200.", "the whole cell's rough r²SCAN force constants, by finite differences, in our DFT code, 4 runs (168 atoms): 189 to 212 s each on one H200."]}